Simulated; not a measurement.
{"formula": "Sr3GaRhO6", "space_group": "R-3c", "property": "elastic stiffness", "method": {"name": "r²SCAN, from the stresses under strains of about 1% with the atoms relaxed, at 0 K", "program": "dft", "known_error": "In our tests of r²SCAN on semiconductors and insulators without moments, the bulk modulus was typically 6% from the measured one (167 crystals), and the shear modulus 4%, mostly too high (57)."}, "notes": ["The constants are the independent ones, in Voigt's notation, with x along a and y in the plane of a and b.", "The first three moduli are a polycrystal's, as Hill's means of Reuss's and Voigt's bounds, and they give the sound speeds and the Debye temperature. The hydrostatic bulk modulus is a single crystal's, in the limit of zero pressure. The minimum conductivity is Cahill's estimate of what vibrations alone would carry in the same solid fully disordered, at high temperature, and isn't the crystal's.", "An elastically stable crystal can still have unstable vibrations.", "The remaining notes are on the crystal's structure and ground state.", "In our tests on compounds of Rh, Ir, Pd, Pt or Au with oxygen or a halogen, the gap in r²SCAN was typically 30 to 50% narrower than HSE06's, which may itself be too wide."], "values": {"bulk_modulus_GPa": 126, "shear_modulus_GPa": 66.8, "young_modulus_GPa": 170, "poisson_ratio": 0.28, "elastically_stable": true, "elastic_constants_GPa": {"C11": 222, "C12": 85.0, "C13": 61.0, "C33": 283, "C44": 53.3, "C14": 10.2}, "density_g_per_cm3": 6.06, "hydrostatic_bulk_modulus_GPa": 126, "bulk_modulus_bounds_GPa": [126, 127], "shear_modulus_bounds_GPa": [63.9, 69.6], "universal_anisotropy_index": 0.45, "bulk_over_shear_modulus": 1.89, "young_moduli_along_x_y_z_GPa": [180, 180, 259], "linear_compressibilities_along_x_y_z_per_TPa": [2.8, 2.8, 2.32], "longitudinal_sound_speed_km_per_s": 5.96, "transverse_sound_speed_km_per_s": 3.32, "mean_sound_speed_km_per_s": 3.7, "debye_temperature_K": 465, "minimum_lattice_thermal_conductivity_W_per_m_K": 1.3}, "structure": {"cell": {"a": 9.548, "c": 11.073}, "sites": [["Sr", "18e", 0.3707, 0, 0.25], ["Ga", "6a", 0, 0, 0.25], ["Rh", "6b", 0, 0, 0], ["O", "36f", 0.0196, 0.1681, 0.3765]], "relaxed_in": "r²SCAN", "starting_structure": "a guess, made by putting other elements into another crystal's structure, and relaxing or resizing it with learned potentials"}, "ground_state": {"method": "r²SCAN", "program": "dft", "energy_above_hull_meV_per_atom": 0, "magnetic_order": "none"}, "run_times": {"this_property": ["r²SCAN relaxation in a fixed cell for the elastic constants, 5 runs (22 atoms, 80 k-points): from 10 s (2 steps) to 24 s (6 steps) on 16 vCPUs (AMD EPYC), summing to 98 s."]}}